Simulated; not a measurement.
{"reaction": "MoCl4 + SiH2Cl2 → MoH(SiHCl2)Cl4", "what": "Oxidative addition in the gas: the metal inserts into the Si–H bond of SiH2Cl2.", "about": "One reaction of two uncharged molecules in the gas. The first is a precursor for atomic layer or chemical vapour deposition, a fragment of one or the product of its earlier exchanges, and the other a co-reactant, etchant, by-product or radical that it may meet. Such reactions run where doses overlap, and are only analogues of those on a surface. The reaction was listed by rule, so the same pair may react faster in another way, and its molecules may never have been made. Each is taken as a monomer, though some, such as BH3 and many of Al's, dimerise. Formulas show which atoms are joined, and no multiple bonds.", "method": {"program": "PySCF 2.15.1, in Gaussian basis sets with density fitting. Elements beyond Kr have scalar-relativistic core potentials, and lighter ones no relativity.", "search": "The learned potential OrbMol-v2 searched each molecule's shapes, conformers and spins. It sought the path from random guesses with the bonds half made, and by drawing the free molecules together, and followed each saddle down on both sides. Isomers of one complex are taken to interconvert freely.", "structures": "The lowest few forms of each molecule and the lowest path's saddles were relaxed in ωB97X-D3(BJ), in def2-TZVP with def2-SVP on C and H. So were that path's intermediates, and the reactants' complex and the deepest one where the potential binds them by over 34 kJ/mol, in one whole spin. That functional also gave the harmonic vibrations (by finite differences), the dipoles, the Mayer bond orders and the Hirshfeld charges, whose free atoms are spherical, spin-restricted Hartree–Fock ones."}, "no_result": "No minimum was found in which MoH(SiHCl2)Cl4 stays as it's written. In ωB97X-D3(BJ) the lowest of its 2 starts relaxed to a form in which a new Cl–Si bond has formed. So no path was sought.", "run_times": ["search over shapes, conformers and spins, with the learned potential OrbMol-v2, 3 runs (5 to 10 atoms): 13 to 65 s each on 4 vCPUs (AMD EPYC, Intel Xeon).", "ωB97X-D3(BJ) relaxations and vibrations, and single points in four functionals, in PySCF, 2 runs (5 to 10 atoms): 680 to 1,090 s each on 16 vCPUs (AMD EPYC).", "ωB97X-D3(BJ) relaxations and vibrations, and single points in four functionals, in PySCF (5 atoms): 66 s on 4 vCPUs (AMD EPYC)."]}